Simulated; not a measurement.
{"material": "I4/mmm Sr₂TiO₄(110) on P6₃mc CdS(11-20)", "family": "junctions of semiconductors and insulators", "design": {"substrate": "CdS", "film": "Sr2TiO4", "fit": 1}, "method": "One abrupt interface between two stoichiometric slabs in vacuum, at 0 K, with the film strained to the substrate. Indices are on the axes of each space group's standard setting. Each crystal was relaxed beforehand in r²SCAN+rVV10 in VASP. The learned potential PET-MAD ranked its faces and endings, and with D3 chose the arrangement, and but for magnetic metals and some other magnets set the film's thinning and inner displacements and each slab's far face, which DFT holds as they are. r²SCAN+rVV10 in our DFT code (PAW, 480 eV, dipole correction) relaxed up to 6 Å on each side of the interface, and the same atoms of each slab alone, for up to three pairs of endings. The values are those of the pair with the highest work of separation less the cost of its two cuts, which is the potential's less what the bare slabs gain in DFT. Band edges are those of the unstrained bulk crystals in HSE06, plus any spin–orbit shift from r²SCAN in VASP, lined up by the atoms' potentials in each slab's middle, and followed to the interface along any field there.", "check_against_measurements": {"summary": "The valence offsets were compared with published measurements on 103 pairs, whatever face was measured, and the conduction offsets on 40, many of them derived from measured gaps. They were 0.91 and 0.93 eV off (root mean square). Half of the valence offsets were within 0.38 eV, but 19 missed by over 1 eV, and the worst by 3.9 eV. Sorted afterwards, those with a face that is said to be made neutral by a partly filled plane, or with a warning of a field, did no better than predicting no change, and those with a gap of over 6 eV were about 1.2 eV off. The work and the dipole are unchecked. About a fifth of the library was added after this comparison: most of its magnets, ordered alloys and semimetals, every crystal of over 24 atoms, and those with Pr, Nd or a noble gas.", "properties": {"valence offset": {"bar": "missed, with a mean error in a change of 0.92 eV, against a bar of 0.35 and 1.76 for predicting no change", "least_change_taken_as_resolved": "0.95 eV"}, "conduction offset": {"bar": "missed, with a mean error in a change of 0.70 eV, against a bar of 0.35 and 1.42 for predicting no change", "least_change_taken_as_resolved": "0.95 eV"}}}, "known_limit": "Our DFT code often warns that a k-mesh, which is shifted off Γ, lacks the crystal's symmetry. For 107 bulk crystals with that warning, the HSE06 gaps were within 0.1 eV of VASP's. Its effect on the slabs is untested.", "warnings": ["Nothing tests how far the two crystals would react in time, or whether this interface could be grown. Other faces, endings or oxygen contents can give very different values."], "caution": "Some of these results are doubtful; see the notes after them.", "substrate": {"formula": "CdS", "space_group": "P6_3mc", "lattice_lengths_A": [4.149, 4.149, 6.761], "face": "(11-20)", "cells_in_the_ending": 1, "outer_planes_before_relaxing": "Cd₂S₂, Cd₂S₂ at 2.1 Å", "on_the_relaxed_bare_face": "each element's outermost atom lies at a depth of 0.0 Å for S and 0.6 Å for Cd", "hse06_gap_eV": 2.19, "r2scan_rvv10_gap_without_spin_orbit_coupling_eV": 1.59, "spin_orbit_coupling_included": true, "bare_ionisation_energy_eV": 6.67, "bare_electron_affinity_eV": 4.48}, "film": {"formula": "Sr2TiO4", "space_group": "I4/mmm", "lattice_lengths_A": [3.881, 3.881, 12.579], "face": "(110)", "cells_in_the_ending": 1, "outer_planes_before_relaxing": "O, Sr₂TiO₂ at 1.4 Å, O₂ at 2.7 Å (the cut goes through a plane of O₂, and leaves it partly filled, with O)", "on_the_relaxed_bare_face": "each element's outermost atom lies at a depth of 0.0 Å for O, 1.1 Å for Ti and 1.2 Å for Sr", "note": "The lattice lengths are the unstrained crystal's, and the bare levels the strained film's.", "hse06_gap_eV": 3.53, "r2scan_rvv10_gap_without_spin_orbit_coupling_eV": 2.43, "spin_orbit_coupling_included": true, "bare_ionisation_energy_eV": 6.69, "bare_electron_affinity_eV": 3.15}, "fit": "3 cells of Sr₂TiO₄(110) on 2 of CdS(11-20), with [1-1-1] along [0001], in 97.2 Å² and 219 atoms; the film is strained by −1.2% and −5.0% in the plane and +2.2% along its normal", "values": {"valence_offset_eV": -0.98, "conduction_offset_eV": 0.36, "work_of_separation_J_per_m2": 0.77, "shortest_distance_across_A": 2.22, "interface_dipole_eV": -0.97, "alignment": "straddling (type I), with the lower conduction edge in CdS and the higher valence edge in CdS"}, "standard_errors": {}, "definitions": {"valence_offset_eV": "The film's valence edge less the substrate's.", "conduction_offset_eV": "The film's conduction edge less the substrate's.", "work_of_separation_J_per_m2": "The energy to part the interface into two relaxed slabs, with the film still strained.", "shortest_distance_across_A": "The shortest distance between an atom of the substrate and one of the film.", "interface_dipole_eV": "How far joining raises the film's levels against the substrate's, from where a common vacuum level puts them."}, "search": ["the learned potential PET-MAD, with D3's dispersion, relaxed 32 placings, and has a work of separation of 0.80 J/m² for this one", "CdS ends, before relaxing and in one cell of its face, in Cd₂S₂, Cd₂S₂ at 2.1 Å", "Sr₂TiO₄ ends, before relaxing and in one cell of its face, in O, Sr₂TiO₂ at 1.4 Å, O₂ at 2.7 Å (the cut goes through a plane of O₂, and leaves it partly filled, with O)"], "other_endings": [], "bonding": "shortest distance across 2.22 Å (O–Cd, the film's atom first); contacts within 1.17 times their covalent radii and 0.7 Å of both atoms' shortest: O–Cd 4.1 per nm² at 2.22–2.35 Å, Ti–S 1.0 per nm² at 2.88 Å, Sr–S 5.1 per nm² at 2.92–3.36 Å", "structure": {"cell_A": [[6.761, 0.0, 0.0], [0.0, 14.373, 0.0], [0.0, 0.0, 50.4]], "symbols": "Cd Cd S S Cd Cd S S Cd Cd S S Cd Cd S S Cd Cd S S Cd Cd S S Cd Cd S S Cd Cd S S Cd Cd S S Cd Cd S S Cd Cd S S Cd Cd S S Cd Cd S S Cd Cd S S Cd Cd S S Cd Cd S S Cd Cd S S Cd Cd S S O Sr Sr Ti O O O O Sr Sr Ti O O O O Sr Sr Ti O O O O Sr Sr Ti O O O O Sr Sr Ti O O O O Sr Sr Ti O O O O Sr Sr Ti O O O O Sr Sr Ti O O O O Sr Sr Ti O O O O Sr Sr Ti O O O O Sr Sr Ti O O O O Sr Sr Ti O O O O Sr Sr Ti O O O O Sr Sr Ti O O O O Sr Sr Ti O O O O Sr Sr Ti O O O O Sr Sr Ti O O O O Sr Sr Ti O O O O Sr Sr Ti O O O O Sr Sr Ti O O O O Sr Sr Ti O O O", "substrate_atoms": 72, "positions_from_the_learned_potential_A": [[6.43, 4.38, 7.13], [3.05, 2.8, 7.13], [4.12, 4.92, 6.51], [0.74, 2.27, 6.51], [6.75, 1.17, 8.63], [3.37, 6.02, 8.63], [4.19, 1.24, 8.73], [0.81, 5.95, 8.73], [6.74, 4.77, 10.82], [3.36, 2.42, 10.82], [4.19, 4.81, 10.75], [0.81, 2.37, 10.75], [0.0, 1.2, 12.85], [3.38, 5.99, 12.85], [4.22, 1.2, 12.85], [0.84, 5.99, 12.85], [0.0, 4.79, 14.92], [3.38, 2.4, 14.92], [4.22, 4.79, 14.92], [0.84, 2.4, 14.92], [0.0, 1.2, 17.0], [3.38, 5.99, 17.0], [4.22, 1.2, 17.0], [0.84, 5.99, 17.0], [6.74, 4.77, 19.02], [3.34, 2.45, 19.01], [4.2, 4.82, 19.08], [0.8, 2.38, 19.09], [6.68, 1.18, 21.14], [3.41, 5.99, 21.21], [4.14, 1.16, 21.02], [0.87, 6.02, 21.03], [6.62, 4.65, 22.82], [3.08, 2.27, 22.96], [4.12, 4.6, 23.14], [0.56, 2.27, 23.3], [6.43, 11.57, 7.13], [3.05, 9.99, 7.13], [4.12, 12.1, 6.51], [0.74, 9.46, 6.51], [6.75, 8.35, 8.63], [3.37, 13.21, 8.63], [4.19, 8.43, 8.73], [0.81, 13.13, 8.73], [6.74, 11.95, 10.82], [3.36, 9.6, 10.82], [4.19, 12.0, 10.75], [0.81, 9.56, 10.75], [0.0, 8.38, 12.85], [3.38, 13.18, 12.85], [4.22, 8.38, 12.85], [0.84, 13.18, 12.85], [0.0, 11.98, 14.92], [3.38, 9.58, 14.92], [4.22, 11.98, 14.92], [0.84, 9.58, 14.92], [0.0, 8.38, 17.0], [3.38, 13.18, 17.0], [4.22, 8.38, 17.0], [0.84, 13.18, 17.0], [6.76, 11.99, 19.08], [3.43, 9.56, 19.09], [4.2, 11.97, 19.11], [0.89, 9.62, 19.02], [0.16, 8.43, 21.12], [3.26, 13.18, 21.12], [4.36, 8.38, 21.16], [0.74, 13.15, 21.23], [6.62, 11.74, 23.16], [3.7, 9.97, 22.97], [4.15, 12.43, 23.4], [1.21, 9.63, 23.06], [0.99, 5.07, 43.89], [5.36, 0.11, 42.71], [6.47, 3.4, 42.72], [2.63, 1.57, 42.82], [0.76, 1.18, 42.89], [4.16, 2.69, 42.82], [1.9, 3.08, 41.42], [0.76, 5.47, 41.27], [4.12, 2.51, 39.93], [0.9, 1.09, 39.93], [1.4, 4.16, 40.0], [6.34, 3.41, 39.98], [5.42, 0.24, 39.99], [0.82, 5.38, 38.54], [1.96, 3.0, 38.58], [5.27, 0.11, 37.17], [6.52, 3.49, 37.17], [2.51, 1.8, 37.17], [0.73, 1.01, 37.17], [4.3, 2.58, 37.17], [1.95, 3.0, 35.76], [0.82, 5.39, 35.76], [4.14, 2.5, 34.36], [0.89, 1.09, 34.36], [1.39, 4.19, 34.36], [6.36, 3.41, 34.36], [5.43, 0.19, 34.36], [0.82, 5.39, 32.96], [1.95, 3.0, 32.96], [5.27, 0.11, 31.56], [6.52, 3.49, 31.56], [2.51, 1.8, 31.55], [0.73, 1.01, 31.55], [4.3, 2.58, 31.55], [1.97, 2.99, 30.13], [0.82, 5.39, 30.2], [4.16, 2.54, 28.81], [0.9, 1.07, 28.77], [1.4, 4.17, 28.76], [6.36, 3.42, 28.8], [5.44, 0.23, 28.96], [0.75, 5.49, 27.49], [1.85, 3.16, 27.25], [5.4, 0.13, 25.46], [6.42, 3.42, 26.03], [2.56, 1.7, 26.07], [0.73, 1.0, 26.25], [4.15, 2.75, 26.1], [0.78, 5.26, 24.76], [5.49, 9.86, 43.89], [3.1, 4.9, 42.71], [4.21, 8.19, 42.72], [0.37, 6.36, 42.82], [5.27, 5.97, 42.89], [1.9, 7.49, 42.82], [6.41, 7.87, 41.42], [5.27, 10.27, 41.27], [1.87, 7.3, 39.93], [5.41, 5.88, 39.93], [5.91, 8.95, 40.0], [4.08, 8.2, 39.98], [3.17, 5.03, 39.99], [5.33, 10.17, 38.54], [6.46, 7.79, 38.58], [3.02, 4.9, 37.17], [4.27, 8.28, 37.17], [0.26, 6.59, 37.17], [5.23, 5.8, 37.17], [2.04, 7.38, 37.17], [6.46, 7.79, 35.76], [5.33, 10.18, 35.76], [1.89, 7.29, 34.36], [5.39, 5.88, 34.36], [5.89, 8.99, 34.36], [4.11, 8.2, 34.36], [3.17, 4.98, 34.36], [5.33, 10.18, 32.96], [6.46, 7.79, 32.96], [3.02, 4.9, 31.56], [4.27, 8.28, 31.56], [0.26, 6.59, 31.55], [5.23, 5.8, 31.55], [2.04, 7.38, 31.55], [6.45, 7.79, 30.14], [5.33, 10.19, 30.18], [1.88, 7.32, 28.81], [5.38, 5.89, 28.79], [5.94, 9.01, 28.76], [4.09, 8.26, 28.74], [3.15, 5.04, 28.8], [5.4, 10.36, 27.4], [6.42, 7.94, 27.31], [3.05, 4.97, 25.86], [4.16, 8.2, 26.16], [0.3, 6.45, 26.04], [5.21, 5.99, 26.12], [1.9, 7.48, 26.05], [5.18, 9.81, 24.75], [3.24, 0.28, 43.89], [0.85, 9.69, 42.71], [1.96, 12.99, 42.72], [4.88, 11.15, 42.82], [3.01, 10.76, 42.89], [6.41, 12.28, 42.82], [4.15, 12.66, 41.42], [3.02, 0.68, 41.27], [6.37, 12.09, 39.93], [3.15, 10.68, 39.93], [3.65, 13.74, 40.0], [1.83, 12.99, 39.98], [0.91, 9.82, 39.99], [3.07, 0.59, 38.54], [4.21, 12.58, 38.58], [0.76, 9.69, 37.17], [2.01, 13.07, 37.17], [4.77, 11.38, 37.17], [2.98, 10.59, 37.17], [6.55, 12.17, 37.17], [4.2, 12.58, 35.76], [3.08, 0.6, 35.76], [6.4, 12.09, 34.36], [3.14, 10.68, 34.36], [3.64, 13.78, 34.36], [1.85, 12.99, 34.36], [0.92, 9.77, 34.36], [3.08, 0.6, 32.96], [4.2, 12.58, 32.96], [0.76, 9.69, 31.56], [2.01, 13.07, 31.56], [4.77, 11.38, 31.55], [2.98, 10.59, 31.55], [6.55, 12.17, 31.55], [4.2, 12.55, 30.1], [3.05, 0.57, 30.17], [6.43, 12.14, 28.81], [3.16, 10.69, 28.76], [3.75, 13.77, 28.7], [1.92, 12.96, 28.61], [0.92, 9.84, 28.84], [3.12, 0.71, 27.46], [4.38, 12.82, 27.14], [0.8, 9.72, 25.93], [2.03, 13.09, 25.9], [4.79, 11.23, 25.89], [2.98, 10.76, 26.15], [6.53, 12.18, 25.49], [3.1, 0.7, 24.66]], "relaxed_positions_A": [[6.43, 4.38, 7.13], [3.05, 2.8, 7.13], [4.12, 4.92, 6.51], [0.74, 2.27, 6.51], [6.75, 1.17, 8.63], [3.37, 6.02, 8.63], [4.19, 1.24, 8.73], [0.81, 5.95, 8.73], [6.74, 4.77, 10.82], [3.36, 2.42, 10.82], [4.19, 4.81, 10.75], [0.81, 2.37, 10.75], [0.0, 1.2, 12.85], [3.38, 5.99, 12.85], [4.22, 1.2, 12.85], [0.84, 5.99, 12.85], [0.0, 4.79, 14.92], [3.38, 2.4, 14.92], [4.22, 4.79, 14.92], [0.84, 2.4, 14.92], [0.0, 1.2, 17.0], [3.38, 5.99, 17.0], [4.22, 1.2, 17.0], [0.84, 5.99, 17.0], [6.74, 4.77, 19.02], [3.34, 2.47, 19.0], [4.21, 4.83, 19.07], [0.8, 2.38, 19.09], [6.68, 1.16, 21.13], [3.42, 5.98, 21.22], [4.14, 1.17, 21.0], [0.88, 6.01, 21.03], [6.64, 4.65, 22.85], [3.09, 2.24, 23.0], [4.13, 4.57, 23.14], [0.54, 2.25, 23.31], [6.43, 11.57, 7.13], [3.05, 9.99, 7.13], [4.12, 12.1, 6.51], [0.74, 9.46, 6.51], [6.75, 8.35, 8.63], [3.37, 13.21, 8.63], [4.19, 8.43, 8.73], [0.81, 13.13, 8.73], [6.74, 11.95, 10.82], [3.36, 9.6, 10.82], [4.19, 12.0, 10.75], [0.81, 9.56, 10.75], [0.0, 8.38, 12.85], [3.38, 13.18, 12.85], [4.22, 8.38, 12.85], [0.84, 13.18, 12.85], [0.0, 11.98, 14.92], [3.38, 9.58, 14.92], [4.22, 11.98, 14.92], [0.84, 9.58, 14.92], [0.0, 8.38, 17.0], [3.38, 13.18, 17.0], [4.22, 8.38, 17.0], [0.84, 13.18, 17.0], [6.76, 12.0, 19.1], [3.43, 9.55, 19.1], [4.21, 11.97, 19.1], [0.89, 9.62, 19.02], [0.15, 8.42, 21.12], [3.26, 13.19, 21.11], [4.36, 8.38, 21.18], [0.74, 13.13, 21.26], [6.6, 11.69, 23.21], [3.69, 9.97, 23.01], [4.15, 12.44, 23.38], [1.21, 9.59, 23.08], [0.99, 5.07, 43.9], [5.36, 0.11, 42.72], [6.47, 3.4, 42.72], [2.63, 1.57, 42.83], [0.76, 1.18, 42.89], [4.16, 2.7, 42.83], [1.9, 3.08, 41.43], [0.77, 5.48, 41.28], [4.12, 2.51, 39.94], [0.9, 1.1, 39.94], [1.4, 4.16, 40.01], [6.34, 3.41, 39.99], [5.42, 0.24, 40.0], [0.82, 5.39, 38.55], [1.96, 3.0, 38.59], [5.27, 0.11, 37.18], [6.52, 3.49, 37.18], [2.51, 1.8, 37.18], [0.73, 1.01, 37.18], [4.3, 2.59, 37.18], [1.95, 3.0, 35.77], [0.83, 5.39, 35.77], [4.14, 2.51, 34.37], [0.89, 1.1, 34.37], [1.39, 4.2, 34.37], [6.36, 3.41, 34.37], [5.43, 0.19, 34.37], [0.82, 5.39, 32.97], [1.95, 3.0, 32.97], [5.27, 0.11, 31.57], [6.52, 3.49, 31.57], [2.51, 1.8, 31.56], [0.73, 1.01, 31.56], [4.3, 2.59, 31.56], [1.97, 3.0, 30.14], [0.82, 5.39, 30.2], [4.16, 2.54, 28.81], [0.88, 1.07, 28.78], [1.41, 4.18, 28.77], [6.36, 3.41, 28.8], [5.44, 0.22, 28.96], [0.75, 5.49, 27.5], [1.86, 3.17, 27.25], [5.41, 0.14, 25.46], [6.42, 3.43, 26.06], [2.56, 1.71, 26.09], [0.74, 1.0, 26.26], [4.16, 2.75, 26.11], [0.79, 5.26, 24.78], [5.49, 9.86, 43.9], [3.1, 4.9, 42.72], [4.21, 8.2, 42.72], [0.37, 6.36, 42.83], [5.27, 5.97, 42.89], [1.91, 7.49, 42.83], [6.41, 7.87, 41.43], [5.27, 10.27, 41.28], [1.87, 7.31, 39.94], [5.41, 5.89, 39.94], [5.91, 8.95, 40.01], [4.09, 8.2, 39.99], [3.17, 5.03, 40.0], [5.33, 10.18, 38.55], [6.47, 7.79, 38.59], [3.02, 4.9, 37.18], [4.27, 8.28, 37.18], [0.26, 6.59, 37.18], [5.24, 5.81, 37.18], [2.05, 7.38, 37.18], [6.46, 7.79, 35.77], [5.33, 10.18, 35.77], [1.89, 7.3, 34.37], [5.39, 5.89, 34.37], [5.89, 8.99, 34.37], [4.11, 8.2, 34.37], [3.17, 4.98, 34.37], [5.33, 10.19, 32.97], [6.46, 7.79, 32.97], [3.02, 4.9, 31.57], [4.27, 8.28, 31.57], [0.26, 6.59, 31.56], [5.24, 5.81, 31.56], [2.05, 7.38, 31.56], [6.45, 7.8, 30.14], [5.33, 10.19, 30.19], [1.88, 7.33, 28.82], [5.37, 5.89, 28.8], [5.94, 9.01, 28.77], [4.09, 8.26, 28.75], [3.15, 5.04, 28.81], [5.4, 10.37, 27.42], [6.41, 7.95, 27.31], [3.05, 4.97, 25.87], [4.15, 8.21, 26.18], [0.29, 6.46, 26.05], [5.21, 5.98, 26.14], [1.91, 7.48, 26.09], [5.18, 9.83, 24.77], [3.24, 0.28, 43.9], [0.85, 9.69, 42.72], [1.96, 12.99, 42.72], [4.88, 11.15, 42.83], [3.02, 10.76, 42.89], [6.41, 12.28, 42.83], [4.15, 12.66, 41.43], [3.02, 0.69, 41.28], [6.38, 12.1, 39.94], [3.16, 10.68, 39.94], [3.65, 13.74, 40.01], [1.83, 12.99, 39.99], [0.92, 9.82, 40.0], [3.08, 0.59, 38.55], [4.21, 12.59, 38.59], [0.76, 9.69, 37.18], [2.01, 13.07, 37.18], [4.77, 11.38, 37.18], [2.98, 10.6, 37.18], [6.55, 12.17, 37.18], [4.2, 12.58, 35.77], [3.08, 0.6, 35.77], [6.4, 12.09, 34.37], [3.14, 10.68, 34.37], [3.64, 13.78, 34.37], [1.86, 12.99, 34.37], [0.92, 9.77, 34.37], [3.08, 0.6, 32.97], [4.21, 12.58, 32.97], [0.76, 9.69, 31.57], [2.01, 13.07, 31.57], [4.77, 11.38, 31.56], [2.98, 10.6, 31.56], [6.55, 12.17, 31.56], [4.2, 12.55, 30.11], [3.05, 0.57, 30.17], [6.44, 12.15, 28.83], [3.15, 10.69, 28.78], [3.74, 13.78, 28.71], [1.92, 12.95, 28.61], [0.93, 9.83, 28.84], [3.11, 0.71, 27.47], [4.37, 12.82, 27.13], [0.8, 9.72, 25.97], [2.03, 13.09, 25.91], [4.79, 11.24, 25.93], [2.99, 10.74, 26.16], [6.54, 12.18, 25.5], [3.11, 0.7, 24.67]], "largest_force_eV_per_A": 0.008}, "notes_on_the_results": {"warnings": ["In the slab of Sr₂TiO₄, the elements' potentials have shifted from the bulk's by amounts that differ by 0.28 eV, and their mean places its edges.", "Sr₂TiO₄'s bare levels, and so the dipole, are those of its partly filled plane, and may be far from a real surface's. So may the line-up, where the crystals hardly bond."]}, "run_times": ["structure search with the learned potential PET-MAD and D3 (219 atoms): 378 s on 16 vCPUs (Intel Xeon).", "r²SCAN+rVV10 potentials and edges of a bulk crystal in our DFT code, 2 runs (4 to 7 atoms): 4 to 5 s each on 16 vCPUs (AMD EPYC, Intel Xeon).", "HSE06 band edges of a bulk crystal in our DFT code, 2 runs (4 to 7 atoms): 5 to 23 s each on 16 vCPUs (AMD EPYC, Intel Xeon).", "r²SCAN+rVV10 relaxation of a slab in our DFT code, 3 runs (72 to 219 atoms): 45 to 4,103 s each on 16 vCPUs (AMD EPYC, Intel Xeon).", "r²SCAN+rVV10 single point of a slab in our DFT code, 3 runs (72 to 219 atoms): 55 to 418 s each on 16 vCPUs (AMD EPYC, Intel Xeon)."]}